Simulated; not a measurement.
{"formula": "Lu4Zr3O12", "space_group": "P1", "property": "lattice thermal conductivity", "of": {"temperature_K": 300}, "method": {"name": "the phonons' Boltzmann equation with three-phonon, four-phonon and isotope scattering, and wave-like tunnelling between branches, on forces from r²SCAN", "program": "The DFT code, phono3py 4.13 and FourPhonon 1.3, with our own scripts for the force constants", "known_error": "In our test of r²SCAN near 300 K on 44 crystals that are bonded in three dimensions, it lay typically 13% above single crystals' measured values and 50% above polycrystals', and one in ten was off by a factor of 2."}, "notes": ["The crystal is taken as perfectly ordered, and any mixing of its elements on one kind of site, as in a solid solution, would usually lower the conductivity, and greatly if their masses differ widely.", "The conductivity is a mean over directions, for the perfect lattice as it is at 0 K, whether or not that survives to this temperature.", "The force constants were fitted to the forces in 296 randomly displaced supercells, with Born charges found by perturbation theory with r²SCAN.", "The strongest bonds set the cubic forces' share, which says little of a loosely held atom.", "The carriers' medians are weighted by the heat that each mode carries, and that of the free path needn't be the product of the other two. These medians follow whichever modes still carry the heat, so more scattering can raise them.", "Branches are counted from the lowest at each wavevector.", "The phonons' mesh has 343 wavevectors, and a listed mode's share of the heat is that of all its equivalent wavevectors together. The modes nearest Γ also stand for the longer waves that the mesh misses, so their shares, and those of the lowest frequencies, depend on the mesh.", "Tunnelling between branches is in the conductivity, and is left out of the shares of the heat and of the medians.", "An element's sites are numbered in the order in which the structure lists them.", "Wavevectors q are in the reciprocal axes of the conventional cell.", "The remaining notes are on the crystal's structure and ground state.", "The gap in r²SCAN is typically 20 to 30% too narrow, by our tests."], "values": {"conductivity_W_per_m_K": 3.2, "conductivity_by_axis_W_per_m_K": {"a": 3.4, "b": 3.1, "c": 2.9}, "principal_conductivities_W_per_m_K": [2.8, 3.1, 3.6], "isotopically_pure_conductivity_W_per_m_K": 3.2, "conductivity_in_100_nm_grains_W_per_m_K": 2.2, "conductivity_by_axis_within_one_100_nm_grain_W_per_m_K": {"a": 2.2, "b": 2.1, "c": 2.0}, "frequency_below_which_heat_is_carried_in_100_nm_grains_cm-1": {"50%": 57, "90%": 205}, "percent_of_heat_by_the_lowest_three_branches_in_100_nm_grains": 76, "lattice_thermal_diffusivity_mm2_per_s": 1.2, "isochoric_heat_capacity_MJ_per_m3_K": 2.57, "heat_carriers": {"median_free_path_nm": 43, "median_speed_km_per_s": 3.2, "median_lifetime_ps": 12, "percent_of_heat_capacity_that_carries_half_the_heat": 0.29}, "frequency_below_which_heat_is_carried_cm-1": {"50%": 46, "90%": 129}, "percent_of_heat_by_frequency_cm-1": {"0 to 50": 54, "50 to 100": 33, "100 to 150": 5, "150 to 200": 2, "200 to 250": 1, "250 to 300": 1, "over 300": 5}, "percent_of_heat_by_branch": {"1": 20, "2": 46, "3": 20, "4": 1, "5": 1, "6": 1, "7 to 57": 12}, "modes_that_carry_the_most_heat": [{"branch": 2, "at": "q = (0, 1/7, 0)", "equivalent_wavevectors": 2, "frequency_cm-1": 27, "speed_km_per_s": 3.3, "lifetime_ps": 70, "percent_of_heat": 5.3}, {"branch": 2, "at": "q = (1/7, 0, 0)", "equivalent_wavevectors": 2, "frequency_cm-1": 27, "speed_km_per_s": 3.3, "lifetime_ps": 68, "percent_of_heat": 5.1}, {"branch": 2, "at": "q = (0, 0, 1/7)", "equivalent_wavevectors": 2, "frequency_cm-1": 27, "speed_km_per_s": 3.3, "lifetime_ps": 62, "percent_of_heat": 4.7}, {"branch": 3, "at": "q = (1/7, 0, 0)", "equivalent_wavevectors": 2, "frequency_cm-1": 46, "speed_km_per_s": 5.5, "lifetime_ps": 18, "percent_of_heat": 3.6}, {"branch": 2, "at": "q = (0, 1/7, −1/7)", "equivalent_wavevectors": 2, "frequency_cm-1": 34, "speed_km_per_s": 3.2, "lifetime_ps": 52, "percent_of_heat": 3.6}, {"branch": 2, "at": "q = (1/7, 0, −1/7)", "equivalent_wavevectors": 2, "frequency_cm-1": 34, "speed_km_per_s": 3.3, "lifetime_ps": 48, "percent_of_heat": 3.6}, {"branch": 1, "at": "q = (1/7, 0, 0)", "equivalent_wavevectors": 2, "frequency_cm-1": 26, "speed_km_per_s": 3.4, "lifetime_ps": 40, "percent_of_heat": 3.1}, {"branch": 2, "at": "q = (1/7, −1/7, 0)", "equivalent_wavevectors": 2, "frequency_cm-1": 33, "speed_km_per_s": 3.2, "lifetime_ps": 39, "percent_of_heat": 2.8}], "heat_capacity_weighted_anharmonic_linewidth_percent_of_frequency": 3.0, "cubic_forces_at_classical_thermal_displacements_percent_of_harmonic": 14, "four_phonon_percent_of_heat_carrying_phonons_scattering": 11, "tunnelling_percent_of_conductivity": 17}, "structure": {"cell": {"a": 6.299, "b": 6.316, "c": 6.323, "alpha": 99.11, "beta": 99.59, "gamma": 99.35}, "sites": [["Lu", "1a", 0, 0, 0], ["Lu", "1a", 0.0888, 0.5499, 0.2497], ["Lu", "1a", 0.5334, 0.2961, 0.1751], ["Lu", "1a", 0.7014, 0.8251, 0.469], ["Zr", "1a", 0.2505, 0.0791, 0.5487], ["Zr", "1a", 0.3924, 0.6916, 0.8607], ["Zr", "1a", 0.7807, 0.3843, 0.7216], ["O", "1a", 0.0733, 0.5954, 0.9026], ["O", "1a", 0.2138, 0.256, 0.2942], ["O", "1a", 0.3155, 0.7618, 0.544], ["O", "1a", 0.3358, 0.0069, 0.9359], ["O", "1a", 0.4482, 0.3698, 0.7642], ["O", "1a", 0.4697, 0.6304, 0.1752], ["O", "1a", 0.5707, 0.1211, 0.4586], ["O", "1a", 0.7136, 0.7542, 0.8036], ["O", "1a", 0.817, 0.5025, 0.442], ["O", "1a", 0.8163, 0.2733, 0.0268], ["O", "1a", 0.9744, 0.125, 0.6782], ["O", "1a", 0.9806, 0.8699, 0.2945]], "relaxed_in": "r²SCAN", "starting_structure": "a guess, made by putting other elements into another crystal's structure, and relaxing or resizing it with learned potentials"}, "ground_state": {"method": "r²SCAN", "program": "dft", "energy_above_hull_meV_per_atom": 0, "magnetic_order": "none"}, "notes_on_the_results": {"notes": ["The direction of the lowest principal value lies 31° from c.", "The conductivity would be 11% higher without four-phonon scattering, and unchanged in the relaxation-time approximation.", "Our own correction for the longest sound waves, which phono3py's mesh samples poorly, gives 19% of the conductivity.", "The grains' walls are taken to scatter every phonon. The conductivity in grains includes 0.54 W/(m K) of tunnelling, which was calculated again with the walls' scattering added to the modes' widths. The values by axis within one grain include tunnelling.", "Tunnelling isn't calculated again for the mean values without four-phonon scattering and with one isotope of each element, but is held at 0.54 W/(m K).", "By the fitted force constants, the lowest optical mode at Γ is 93 cm⁻¹, with 74% of its kinetic energy on Lu (45% on Lu1 and 16% on Lu3), 16% on Zr and 10% on O; and the lowest mode of the waves that double the cell, at q = (1/2, 0, 1/2), is 54 cm⁻¹, with 66% of its kinetic energy on Lu (31% on Lu3 and 22% on Lu1), 17% on Zr (11% on Zr1) and 17% on O. A mode can be low because its atoms are heavy, so these shares needn't show which atom is held most loosely.", "A separate calculation of its harmonic spectrum, by frozen waves, found no imaginary mode at its own wavevectors."]}, "run_times": {"this_property": ["Drawing of randomly displaced supercells: 8 s on 4 vCPUs (AMD EPYC).", "r²SCAN single point, 206 runs: from 9 s (57 atoms, 2×2×2 k-mesh) to 32 s (76 atoms, 2×2×2 k-mesh) on 16 vCPUs, summing to 57 min.", "r²SCAN single point, 94 runs: from 15 s (57 atoms, 4 k-points) to 30 s (95 atoms, 2 k-points) on 4 vCPUs (AMD EPYC), summing to 30 min.", "r²SCAN DFPT permittivity and Born charges with their ground state (19 atoms, 48 k-points, further k-points of its own for the field's response): 25 s on 16 vCPUs (AMD EPYC).", "phono3py and FourPhonon, phonon Boltzmann transport with three-phonon scattering and randomly sampled four-phonon processes, after a fit of force constants to given forces (19 atoms, 343 three-phonon q-points): 44 min on 32 vCPUs (AMD EPYC).", "Together these used 41 vCPU-hours."]}}